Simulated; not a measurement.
{"formula": "Ba3In2Si4", "space_group": "C2/m", "property": "Bader charges", "method": {"name": "r²SCAN, with Bader's analysis of the density", "program": "our DFT code", "known_error": "In our tests on over 100 crystals, our DFT code's and VASP's mean charges of an element differed by 0.01 e in the median, and by about 0.3 e at most, in perchlorates, where our DFT code's match a calculation with all the electrons."}, "notes": ["Sites are numbered by element in the order of the structure's list, and are given only where an element's atoms differ by 0.05 e or more.", "A Bader charge is not an oxidation state: in a salt it's usually smaller, and in an alloy it also counts how the atoms share the space.", "Our own script averages the atoms' charges, and gives any maximum of the density on a bond between two like atoms of a non-metal or metalloid to those atoms.", "Electrons between the atoms, as in an electride, count as an atom's unless the density has a maximum there."], "values": {"mean_charges_e": {"Ba": 1.2, "In": 0.1, "Si": -0.95}, "charges_of_unlike_sites_e": {"Ba1": 1.24, "Ba2": 1.18, "Si1": -1.08, "Si2": -0.82}, "mean_basin_volumes_Å3": {"Ba": 28.2, "In": 25.0, "Si": 29.7}}, "structure": {"cell": {"a": 13.265, "b": 4.385, "c": 9.276, "beta": 110.1}, "sites": [["Ba", "2a", 0, 0, 0], ["Ba", "4i", 0.3999, 0, 0.3204], ["In", "4i", 0.2996, 0, 0.6689], ["Si", "4i", 0.1117, 0, 0.3977], ["Si", "4i", 0.2792, 0, 0.9569]], "relaxed_in": "r²SCAN", "starting_structure": "a guess, made by putting other elements into a structure that a learned potential had relaxed, and scaling its cell"}, "ground_state": {"method": "r²SCAN", "program": "our DFT code", "energy_above_hull_meV_per_atom": 102, "magnetic_order": "none"}, "run_times": {"this_property": ["Our DFT code, r²SCAN single point with Bader charges (9 atoms, 400 k-points): 10 s on 16 vCPUs (AMD EPYC)."]}}